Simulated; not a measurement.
{"formula": "MnNbTe5", "space_group": "P2_1/m", "property": "orbital make-up of the electronic states", "method": {"name": "r²SCAN+rVV10, with Löwdin's projections of the states", "program": "our DFT code", "known_error": "In our tests on 61 crystals, our DFT code and VASP agreed within 0.05 eV on a centre and 1 point on a share nine times in ten, but another choice of orbitals often changes a share by 10 to 60% of itself, and typically moves a centre by 0.1 eV, or by 0.3 for an early metal's d and 0.7 for a metal's p."}, "notes": ["Our DFT code projects the states on free atoms' orbitals, made orthogonal by Löwdin's method, and our own script averages over energy, so counts and shares are approximate.", "A shell's centre is the mean energy of the middle 80% of its filled states, over all its element's atoms, and its marks are the means around their 10% and 90% points. Its count includes its share of the bonds, so a formally empty shell has one too.", "Energies are from the Fermi level, and states are counted down to −12 eV, or −17 for Nb 4d, Te 5s and Te 5p. A shell may have gaps between its marks, so its centre is a mean and needn't be a level. Weight in a distant band can pull a mark far out, and the centre too.", "Densities of states are of both spins, and are converged to about 5%, except beside narrow peaks and in dips. Those at the Fermi level are averaged over about 0.1 eV, so beside a steep edge they take in its tail.", "The rest of the states lies in shells that aren't named, such as most elements' outer s, or in no orbital, as between the atoms. Most metals' empty p shells aren't projected on, so their neighbours' counts and shares take in part of that weight.", "These states are calculated without spin–orbit coupling, which would split Te 5p.", "The remaining notes are on the crystal's structure and ground state.", "A non-collinear magnetic order, of which none was calculated, may be lower.", "r²SCAN+rVV10 can give a metal moments that are too large, or that the real one lacks, and can choose the wrong order."], "caution": "The crystal's structure or ground state is in some doubt; see the notes after the results.", "values": {"filled_shells": {"Mn 3d": {"electrons_per_atom": 5.5, "centre_eV": -3.48, "lower_mark_eV": -4.6, "upper_mark_eV": -1.7}, "Nb 4d": {"electrons_per_atom": 4.3, "centre_eV": -2.98, "lower_mark_eV": null, "upper_mark_eV": -1.0}, "Te 5s": {"electrons_per_atom": 1.9, "centre_eV": -11.56, "lower_mark_eV": -13.1, "upper_mark_eV": -7.7}, "Te 5p": {"electrons_per_atom": 4.2, "centre_eV": -3.26, "lower_mark_eV": -5.5, "upper_mark_eV": -1.1}}, "states_at_the_fermi_level_per_eV_per_atom": 0.31, "mean_states_per_eV_per_atom_in_ranges_from_the_fermi_level": {"−1.5 to 0 eV": 0.43, "−0.3 to 0 eV": 0.27, "0 to 0.3 eV": 0.36, "0 to 1.5 eV": 0.64}, "shares_at_the_fermi_level_percent": {"Te 5p": 58, "Nb 4d": 26, "Mn 3d": 10, "Te 5s": 2, "the rest": 4}, "states_at_the_fermi_level_per_eV_per_atom_of_its_element": {"Mn 3d": 0.21, "Nb 4d": 0.58, "Te 5s": 0.01, "Te 5p": 0.25}}, "structure": {"cell": {"a": 9.959, "b": 3.767, "c": 11.434, "beta": 114.51}, "sites": [["Mn", "2e", 0.0702, 0.25, 0.3907], ["Nb", "2e", 0.7668, 0.25, 0.8757], ["Te", "2e", 0.0204, 0.25, 0.1294], ["Te", "2e", 0.1416, 0.25, 0.6541], ["Te", "2e", 0.3266, 0.25, 0.9813], ["Te", "2e", 0.4642, 0.25, 0.2503], ["Te", "2e", 0.7264, 0.25, 0.6009]], "relaxed_in": "r²SCAN+rVV10", "starting_structure": "a guess, made by putting other elements into another crystal's structure, and relaxing or resizing it with learned potentials"}, "ground_state": {"method": "r²SCAN+rVV10", "program": "our DFT code", "energy_above_hull_meV_per_atom": 12, "magnetic_order": "ferromagnetic", "kind_of_order_is_decided_in_this_method": false}, "notes_on_the_results": {"notes": ["Part of Nb 4d lies far down, among the s bands, which pull its lower mark down to −7.8 eV, so that isn't given as a value.", "Within 1.5 eV of the Fermi level the density of states, per eV and atom and averaged over about 0.1 eV, is highest (1.05) at +1.20 eV. Within 1.5 eV of the Fermi level it is lowest (0.26) at −0.15 eV.", "The remaining notes are on the crystal's structure and ground state.", "The magnetic order is undecided, since the lowest states are too close to rank with confidence."]}, "run_times": {"this_property": ["Our DFT code, r²SCAN+rVV10 single point with density of states (14 atoms, 160 k-points, 952-point k-mesh for the density of states, spin-polarised): 4.7 min on 16 vCPUs (Intel Xeon)."]}}